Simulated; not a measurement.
{"formula": "CaPtP2O7", "space_group": "Imma", "property": "effective masses", "method": {"name": "r²SCAN without spin–orbit coupling or phonons, as the bare bands' conductivity masses, averaged over each edge's carriers at 300 K", "program": "The DFT code and BoltzTraP2 26.3.1"}, "notes": ["A carrier's mass is the harmonic mean over directions.", "The distance to the next band is the least at one k-point, among the states within 0.1 eV of the edge.", "Spin–orbit coupling on its heavy atoms can change the masses markedly.", "Values are capped at 50 mₑ. A heavier mass is only rough, and the interpolation's noise can make it far too light.", "Coordinates of k are in the reciprocal axes of the conventional cell."], "caution": "Some of these results are doubtful; see the notes after them.", "structure": {"cell": {"a": 5.938, "b": 12.95, "c": 7.252}, "sites": [["Ca", "4a", 0, 0, 0], ["Pt", "4c", 0.25, 0.25, 0.25], ["P", "8h", 0, 0.1392, 0.561], ["O", "4e", 0, 0.25, 0.6608], ["O", "8h", 0, 0.0574, 0.7037], ["O", "16j", 0.2178, 0.1361, 0.4434]], "relaxed_in": "r²SCAN", "starting_structure": "a guess, made by putting other elements into another crystal's structure, and relaxing or resizing it with learned potentials"}, "values": {"electron_mass_mₑ": 4.2, "electron_masses_by_direction_mₑ": {"along a": 2.9, "along c": 2.9, "along b": 40}, "electron_density_of_states_mass_mₑ": 6.2, "effective_density_of_conduction_states_at_300_K_per_cm3": 3.9e+20, "conduction_bottom_at": "zone-boundary point k = (0, 0.5, 0.5)", "distance_to_the_next_conduction_band_eV": 0.25, "hole_mass_mₑ": 0.47, "hole_masses_by_direction_mₑ": {"along a": 0.16, "along c": "over 50", "along b": "over 50"}, "hole_density_of_states_mass_mₑ": 4.9, "effective_density_of_valence_states_at_300_K_per_cm3": 2.7e+20, "valence_top_at": "zone-boundary point k = (0, 1, 0)", "distance_to_the_next_valence_band_eV": 1.65}, "ground_state": {"method": "r²SCAN", "program": "dft", "energy_above_hull_meV_per_atom": 9, "magnetic_order": "none"}, "notes_on_the_results": {"notes": ["Holes, whose edge lies at the zone-boundary point k = (0, 1, 0): 0.16 mₑ along a, 160 along c and 5700 along b, with a harmonic mean of 0.47. Their density-of-states mass, with all bands and valleys, is 4.92 mₑ. At the edge's own wavevector, the next band lies 1.78 eV lower. Among the states within 0.1 eV of the edge, that vertical distance falls to about 1.65 eV.", "The gap of these bands, 0.73 eV, is well under HSE06's with spin–orbit coupling, 2.04, so a light band's mass is probably too light.", "The remaining notes are on the crystal's structure and ground state.", "The crystal's relaxation began in space group Pnma with 44 atoms in the primitive cell, and ended within 0.03 Å of the higher symmetry of space group Imma.", "In our tests on compounds of Rh, Ir, Pd, Pt or Au with oxygen or a halogen, so narrow a gap in r²SCAN was typically 45 to 65% narrower than HSE06's, which may itself be too wide."], "on_the_method": {"known_error": "We have no test on bands as narrow as its electrons', whose masses depend strongly on the functional, and whose real carriers often hop as small polarons."}}, "run_times": {"this_property": ["r²SCAN single point with band energies, 6 runs (22 atoms, 96 k-points): from 10 s (bands at 48 k-points) to 37 s (bands at 261 k-points) on 16 vCPUs (AMD EPYC), summing to 2.4 min.", "BoltzTraP2, band interpolation and Boltzmann transport (22 atoms, 3 bands, 772 irreducible k-points): 24 s on 4 vCPUs (AMD EPYC).", "Together these used 40 vCPU-minutes."]}}